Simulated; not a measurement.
{"property": "nucleation of a metal on a surface: a small cluster, flat against heaped", "metal": "Ag", "atoms": 6, "substrate": "hydroxylated α-Al₂O₃(0001), with 15.3 bridging OH per nm²", "series": ["Ag clusters on hydroxylated α-Al₂O₃(0001), with 15.3 bridging OH per nm², by the number of atoms", "Clusters of 6 atoms on hydroxylated α-Al₂O₃(0001), with 15.3 bridging OH per nm², by the metal", "Clusters of 6 Ag atoms, by the substrate"], "slab": "The slab was cut from the bulk crystal, with 4 Al–O₃–Al layers, of which the lowest is held. Each outer Al was replaced by three H. Its back is bare and relaxed. Its cell has 154 atoms.", "method": "Plane-wave PAW DFT, with a dipole correction, a 2×2 k-mesh and 0.03 eV of Gaussian smearing, from which the energies are extrapolated to none. r²SCAN+rVV10 (cutoff 570 eV) chose the structures. PBEsol (510 eV) and rev-vdW-DF2 (510 eV) relaxed those again wherever they give a value, with no wider search. All are on r²SCAN+rVV10's lattice. HSE06+D3(BJ) (510 eV) gives single points on r²SCAN+rVV10's structures. In the DFT code each final energy had a search for lower electronic states with collinear spins, which doesn't try every magnetic order. There is no spin–orbit, zero-point or thermal term, and no vibrations were calculated. The free atom is in each method's lowest state, which needn't be the real atom's.", "search": "The learned potentials PET-MAD-S v1.6.0 and PET-OMat-S v1.0.0 (with D3) and a third one relaxed 550 random, grown and altered starts, and any that split or came within 4.3 Å of its periodic image was dropped. r²SCAN+rVV10 at 450 eV on a 1×1 k-mesh shifted off Γ began to relax 17 of their low structures, and went on with 8, of which 4 had the full settings. A potential also chose some of the relaxations' steps, but every structure here ends on DFT's own forces (at most 0.06 eV/Å, or 0.08 in the other relaxed methods).", "definitions": "A cluster is heaped if an atom sits on top of others, or stands over 1.2 Å above one and clearly further from the slab, so an upright one counts. Any other is called flat, and can be tilted, puckered or even three-dimensional. Either may be a saddle. One under which a bond of the slab has parted counts apart, as reacted. Reactions, alloying and defects weren't searched for. But for their difference, the energies are of the lower of flat and heaped, and a positive binding is a gain.", "known_errors": "This method missed our own marks against measurements. In r²SCAN+rVV10, dimers' binding on metals had a median error of 47% (0.09 eV; always guessing the measured median gives 34%), too strong in 6 of 14, with the right sign in 10 of 11 changes over 0.1 eV. Lone atoms' binding, nearly all on metals, had a median error of 26% (0.53 eV; always guessing the measured median gives 15%), too strong in 21 of 26, with the right sign in 48 of 62 changes over 0.1 eV. Whether the flat cluster of six is the lower gave the observed wetting in 50 of 59 pairs, and wrongly said 'wets' in 9 and 'does not wet' in 0, while guessing that metals alone are wetted gets 50. No nitride, silica or passivated face was among these. A search of twice the effort from another seed, on 25 random pairs of this sort, ended over 0.1 eV lower for 8 of 129 structures and as much higher for 1 (by at most 1.2 eV, or 11% of that one's binding against free atoms). It found 6 forms that the first hadn't, and missed 3. With a denser mesh (and a metal one layer thicker) or a wider sheet, the binding per atom of 12 clusters of four against free atoms moved by at most 0.09 eV (2%). Heaped less flat moved by at most 0.11 eV (10% of its mean size), but for one case whose new search missed the lowest heap, by 2.0 eV.", "note": "Its flat form's atoms differ in height by 1.2 Å, so that form isn't a level layer.", "energies_eV": {"heaped less flat, for the whole cluster (positive if flat is lower)": {"r²SCAN+rVV10": -0.03, "PBEsol": 0.04, "rev-vdW-DF2": 0.1, "HSE06+D3(BJ)": 0.1}, "binding per atom, against lone adatoms": {"r²SCAN+rVV10": 1.25, "PBEsol": 1.38, "rev-vdW-DF2": 1.21, "HSE06+D3(BJ)": 1.18}, "binding of the last atom, against a lone adatom": {"r²SCAN+rVV10": 1.97, "PBEsol": 2.11, "rev-vdW-DF2": 1.93}, "energy per atom over the bulk metal": {"r²SCAN+rVV10": 1.29, "PBEsol": 1.26, "rev-vdW-DF2": 1.08}, "binding per atom, against free atoms": {"r²SCAN+rVV10": 1.89, "PBEsol": 1.83, "rev-vdW-DF2": 1.69, "HSE06+D3(BJ)": 1.72}, "binding against two clusters, of 4 and 2 atoms": {"r²SCAN+rVV10": 1.76, "PBEsol": 1.56, "rev-vdW-DF2": 1.39, "HSE06+D3(BJ)": 1.59}, "binding against two clusters, of 3 and 3 atoms": {"r²SCAN+rVV10": 2.65, "PBEsol": 2.56, "rev-vdW-DF2": 2.4}}, "agreement_on_the_sign": {"heaped less flat, for the whole cluster (positive if flat is lower)": "too close to tell, as a value is within 0.05 eV of zero", "binding per atom, against lone adatoms": "all 4 methods agree"}, "structures_in_r²SCAN+rVV10": {"surface_cell_ang": [[12.58, 0.0], [-6.29, 10.89]], "flat": {"shape": "three-dimensional", "raised_atoms": 0, "distances_between_neighbours_ang": [2.67, 2.67, 2.67, 2.68, 2.68, 2.68, 2.71, 2.76, 2.77], "each_atom's_nearest_in_the_slab_ang": ["H 2.59", "O 2.32, H 2.41", "O 2.38, H 2.70", "H 2.62", "H 2.58", "H 2.57"], "heights_over_the_clean_slab's_highest_atom_but_H_ang": [3.32, 2.18, 2.34, 3.35, 3.29, 3.36], "largest_move_of_a_slab_atom_but_H_ang": 0.05, "bader_charge_e": 0.05, "atoms'_Hirshfeld_moments_muB": [0.0, 0.0, 0.0, 0.0, 0.0, 0.0], "moment_of_the_cell_muB": 0.0, "highest_filled_and_lowest_empty_level_on_the_mesh_from_the_vacuum_eV": [-4.84, -2.77], "binding_within_the_cluster_lifted_off_and_frozen_eV": 9.19, "binding_of_that_frozen_cluster_to_the_slab_eV": 2.1, "distance_to_its_periodic_image_ang": 7.7, "atoms_from_its_middle_ang": ["Ag -0.27 1.59 0.35", "Ag 2.13 1.86 -0.79", "Ag -1.02 -0.89 -0.63", "Ag 1.51 -0.46 0.38", "Ag 0.46 -2.91 0.32", "Ag -2.82 0.81 0.38"], "nearest_slab_atoms_ang": ["O 2.69 2.52 -2.95", "O -0.91 -0.59 -2.99", "H 0.16 2.27 -2.11", "H -2.34 1.24 -2.10", "H 1.15 -2.41 -2.12", "H 2.20 -0.43 -2.15", "H -0.16 0.04 -3.01", "H -3.37 -0.71 -2.11", "H 3.44 3.14 -2.95", "H 1.28 4.30 -2.11", "O 1.92 -0.13 -3.02", "H -1.28 -3.49 -2.14", "O 0.10 2.08 -3.05", "H 4.79 0.67 -2.12", "Al 3.07 0.98 -3.90", "O -1.66 -3.24 -2.99"]}, "heaped": {"shape": "three-dimensional", "raised_atoms": 3, "distances_between_neighbours_ang": [2.65, 2.65, 2.65, 2.65, 2.66, 2.66, 2.76, 2.77, 2.79], "each_atom's_nearest_in_the_slab_ang": ["O 2.34", "O 2.33, H 2.56", "H 2.99, H 3.27", "H 2.72", "O 2.42, H 2.69, H 2.76", "H 2.88, H 3.16"], "heights_over_the_clean_slab's_highest_atom_but_H_ang": [2.27, 2.26, 3.48, 3.55, 2.34, 3.64], "largest_move_of_a_slab_atom_but_H_ang": 0.06, "bader_charge_e": -0.01, "atoms'_Hirshfeld_moments_muB": [0.0, 0.0, 0.0, 0.0, 0.0, 0.0], "moment_of_the_cell_muB": 0.0, "highest_filled_and_lowest_empty_level_on_the_mesh_from_the_vacuum_eV": [-4.82, -2.84], "binding_within_the_cluster_lifted_off_and_frozen_eV": 8.97, "binding_of_that_frozen_cluster_to_the_slab_eV": 2.35, "distance_to_its_periodic_image_ang": 8.2, "atoms_from_its_middle_ang": ["Ag -1.66 2.03 -0.65", "Ag 2.60 0.56 -0.66", "Ag 1.05 -1.22 0.55", "Ag -1.58 -0.29 0.63", "Ag -0.94 -2.56 -0.58", "Ag 0.54 1.48 0.72"], "nearest_slab_atoms_ang": ["O 2.94 0.97 -2.93", "O -1.59 2.53 -2.94", "O -0.69 -2.16 -2.96", "H 0.44 0.68 -2.04", "H -3.17 -2.25 -2.06", "H -0.84 3.16 -2.97", "H -2.06 -0.34 -2.05", "H 3.68 1.59 -2.96", "H 0.06 -1.53 -2.94", "H -4.06 2.34 -2.05", "H 2.36 -1.89 -2.05", "H 1.42 2.75 -2.04", "H -2.94 4.31 -2.07", "H -1.02 -5.13 -2.11", "H 1.39 -3.90 -2.05", "H 5.02 -0.90 -2.06", "O -2.34 -0.13 -2.95", "O 0.34 0.52 -2.99", "O 2.14 -1.68 -2.97", "O -1.43 -4.81 -2.92", "O -3.27 -2.58 -2.95", "Al -1.20 0.97 -3.84"]}}, "states_in_HSE06+D3(BJ)": {"flat": {"moment_of_the_cell_muB": 0.0, "highest_filled_and_lowest_empty_level_on_the_mesh_from_the_vacuum_eV": [-4.88, -2.47]}, "heaped": {"moment_of_the_cell_muB": 0.0, "highest_filled_and_lowest_empty_level_on_the_mesh_from_the_vacuum_eV": [-4.84, -2.56]}, "clean slab": {"band_edges_from_the_vacuum_on_a_3x3_mesh_through_Gamma_eV": [-6.32, -0.63]}, "D3's_part_of_heaped_less_flat_which_can_jump_with_coordination_eV": -0.08}, "lone_adatom": {"binding_against_the_free_atom_eV": {"r²SCAN+rVV10": 0.64, "PBEsol": 0.45, "rev-vdW-DF2": 0.47, "HSE06+D3(BJ)": 0.53}, "in_r²SCAN+rVV10": {"each_atom's_nearest_in_the_slab_ang": ["O 2.32, H 2.60"], "heights_over_the_clean_slab's_highest_atom_but_H_ang": [2.27], "largest_move_of_a_slab_atom_but_H_ang": 0.05, "bader_charge_e": -0.03, "atoms'_Hirshfeld_moments_muB": [0.8], "moment_of_the_cell_muB": 1.0, "highest_filled_and_lowest_empty_level_on_the_mesh_from_the_vacuum_eV": [-4.14, -2.84]}}, "free_atom's_unpaired_electrons": {"r²SCAN+rVV10": 1.0, "PBEsol": 1.0, "rev-vdW-DF2": 1.0, "HSE06+D3(BJ)": 1.0}, "bulk_metal_cohesive_energy_eV": {"r²SCAN+rVV10": 3.17, "PBEsol": 3.09, "rev-vdW-DF2": 2.77}, "clean_slab_in_r²SCAN+rVV10": {"band_edges_from_the_vacuum_on_a_3x3_mesh_through_Gamma_eV": [-5.57, -0.57]}, "other_runs": "Those of the lone adatom, the clean slab and the other references are in this pair's record of two atoms, and each smaller cluster's in its own.", "run_times": ["relaxations with a learned potential, and not DFT, 4 runs (160 atoms): 1 to 36 s each on one shared H100.", "search for a cluster's structures on the learned potential PET-MAD-S v1.6.0 (160 atoms): 1,451 s on 8 vCPUs (AMD EPYC).", "search for a cluster's structures on the learned potential PET-OMat-S v1.0.0 (160 atoms): 2,445 s on 8 vCPUs (AMD EPYC).", "r²SCAN+rVV10 points of a first look at a cluster (first steps chosen on PET-MAD-S v1.6.0, corrected to them), in the DFT code, 7 runs (160 atoms): 104 to 434 s each on 8 vCPUs (AMD EPYC, Intel Xeon).", "r²SCAN+rVV10 points of a first look at a cluster (first steps chosen on PET-OMat-S v1.0.0, corrected to them), in the DFT code, 6 runs (160 atoms): 120 to 342 s each on 8 vCPUs (AMD EPYC, Intel Xeon).", "r²SCAN+rVV10 points of a first look at a cluster, in the DFT code, 4 runs (160 atoms): 114 to 177 s each on 8 vCPUs (AMD EPYC, Intel Xeon).", "r²SCAN+rVV10 points that relax a cluster, in the DFT code, 3 runs (160 atoms): 37 to 103 s each on 8 vCPUs (AMD EPYC, AMD EPYC 9755, Intel Xeon).", "r²SCAN+rVV10 points that relax a cluster (first steps chosen on PET-MAD-S v1.6.0, corrected to them), in the DFT code (160 atoms): 89 s on 8 vCPUs (AMD EPYC).", "r²SCAN+rVV10 points that relax a cluster, with the search for lower states (first steps chosen on PET-MAD-S v1.6.0, corrected to them), in the DFT code, 3 runs (160 atoms): 411 to 708 s each on 16 vCPUs (Intel Xeon).", "r²SCAN+rVV10 points that relax a cluster, with the search for lower states, in the DFT code (160 atoms): 724 s on 16 vCPUs (Intel Xeon).", "PBEsol points that relax a cluster, with the search for lower states (first steps chosen on PET-MAD-S v1.6.0, corrected to them), in the DFT code, 2 runs (160 atoms): 145 to 235 s each on 16 vCPUs (AMD EPYC, Intel Xeon).", "rev-vdW-DF2 points that relax a cluster, with the search for lower states (first steps chosen on PET-MAD-S v1.6.0, corrected to them), in the DFT code, 2 runs (160 atoms): 232 to 260 s each on 16 vCPUs (Intel Xeon 6975P-C).", "HSE06+D3(BJ) single point of a cluster on its slab, with the search for lower states, in the DFT code, 2 runs (160 atoms): 1,115 to 1,323 s each on 32 vCPUs (Intel Xeon).", "r²SCAN+rVV10 single points of a cluster lifted off its slab, with the search for lower states, in the DFT code, 2 runs (6 atoms): 74 to 84 s each on 8 vCPUs (AMD EPYC 9755)."]}